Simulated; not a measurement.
{"property": "local vibrational modes of a defect", "host": "diamond", "formula": "C", "defect": "F on a site of C", "symbol": "F_C", "charge": "-1", "space_group_of_the_host": "Fd-3m", "series": ["Local modes of an atom on a site of C in diamond", "Local modes of F_C in diamond, by charge", "Local modes of F_C(-1) across hosts"], "method": "Every value is calculated by DFT, and not measured, in the plane-wave PAW program VASP 6.6.1, and is in the meta-GGA r²SCAN unless it's under another method's name. The cell has 96 sites, on the lattice of r²SCAN in our DFT code, with one mean-value k-point, a cutoff of 500 eV and the PAW files C_GW_new and F_GW_new. Its charge has a uniform background, and its forces no correction for that. Each run began with a rough one in PBEsol, from neutral atoms, whose mismatch in charge can set off a BRMIX warning there. The form and spin that it starts from were the lowest at this charge in HSE06, in a search of many sites, shapes and spins in our DFT code, in which this charge is stable for some Fermi levels. That leaves out states whose carrier spreads into the host's bands. Such a search misses a lower form in about 4% of cases. r²SCAN relaxed that start, and moved the light atom (F#1) by ±0.02 Å along three axes. The other force constants began as the perfect supercell's in r²SCAN, with guessed springs for new bonds. Those that a local mode needs were then calculated, by further moves along it, until at least 95% of it lay along calculated moves. That analysis is by our own code. To compare methods, the screened hybrid HSE06 and the GGAs PBEsol and RPBE were each set to relax the defect in that cell, and to move one light atom there along its stiffest axis. All keep that one lattice. Each method's own would change its values. There is no dispersion term, spin–orbit coupling, temperature or zero-point expansion of the lattice.", "lab_check": "For modes of heavier atoms, r²SCAN passed a check against 45 measured lines in semiconductors, with none in an oxide. It found no mode for one. Its harmonic values of the rest were 2.0% off on average and 9% at worst, and its changes between defects in one host were 8% off, with the right sign in 269 of the 270 that were over 3%. HSE06 was about 2% off, and PBEsol and RPBE 3 to 4% too low. Over both H and heavier atoms, 45 isotope shifts were 4.6% off. Most of the measured lines were read in abstracts, reviews and tables, and no mode in a gap of the host's bands was among them.", "known_error": "In 95 defects in oxides, nitrides and other crystals with wide gaps, a cell of about twice this size changed local modes by 0.5% on average and 2.6% at most, but for one that relaxed otherwise. A 2×2×2 k-mesh changed those of about 120 defects by 0.2% on average and 3% at most. Harder PAW files at 950 eV changed 115 defects' modes by 0.5% on average and 7% at most. Moving every atom changed three defects' by at most 0.2%. A mode near a band's edge can count as local in one cell and not in another, and one can be missed if it's weakly localised, above all in a gap, or if it lies mostly on a displaced neighbour. Under 1,000 cm⁻¹ HSE06's values, which come from its forces, are now and then rough. ", "definitions": "A local mode here lies outside the perfect crystal's phonon bands (over 1% above their top, or in a gap and 2.5% clear of them), and has at least 30% of its kinetic energy on the light atoms and their neighbours. The defect's other atoms may have modes of their own, which are given apart, and only where they were calculated and lie over 2% above the bands. The point group is that of the atoms within about 3 Å of the defect, to 0.05 Å. Modes that it makes degenerate are given as one, at their mean, since the cell's shape and its k-points can split them, and can lower the point group too. Wavenumbers are harmonic unless they're called anharmonic, and are for each element's commonest isotope. Whether a mode shows in infrared absorption or Raman scattering isn't calculated. A light atom's force constants and own wavenumbers are with every other atom held, along its three principal axes, and aren't lines of a spectrum. Its quartiles are those of the wavenumbers among which its kinetic energy along that axis is shared once all atoms move. Inside the host's bands these are rough, since they rest mostly on the perfect crystal's force constants, and are no sharp lines. A small v is a vacancy.", "structure_in_r²SCAN": {"shape": "One F lies 0.49 Å from a 4-fold site of C, with 1 C at 1.33 Å.", "point_group": "C3v", "atoms_Å": {"F#1": "0.000 0.000 0.000", "C#2": "0.771 0.762 0.765", "C#3": "-1.324 0.718 -1.330", "C#4": "0.728 -1.343 -1.336", "C#5": "-1.324 -1.336 0.719"}, "largest_force_left_eV/Å": 0.005}, "electrons_in_r²SCAN": {"net_spin_μB": 2, "moments_in_the_atoms'_spheres_μB": {"F#1": 0.12, "C#3": 0.41, "C#4": 0.35, "C#5": 0.38}, "least_gap_within_one_spin_at_the_k_point_eV": 1.28, "energies_of_other_net_spins_above_it_unrelaxed_eV": {"0 μB, with every electron paired (opposed spins weren't tried, and may lie lower)": 0.82, "4 μB": 2.65}}, "top_of_the_host's_phonon_bands_in_r²SCAN": "1349 cm⁻¹, from the force constants of a perfect cell of 216 sites.", "local_modes": "In r²SCAN none was found about F#1, whose motion is shared among the host's own modes, or only weakly localised.", "light_atoms_in_r²SCAN": [{"atom": "F#1", "neighbours_Å": {"C#2": 1.327}, "principal_axes": [{"axis": "-0.58 -0.57 -0.58", "force_constant_eV/Å²": 47.1, "own_wavenumber_cm⁻¹": 821, "quartiles_cm⁻¹": [420, 660, 1090]}, {"axis": "0.16 -0.78 0.61", "force_constant_eV/Å²": 10.3, "own_wavenumber_cm⁻¹": 384, "quartiles_cm⁻¹": [270, 270, 270]}, {"axis": "-0.80 0.26 0.55", "force_constant_eV/Å²": 9.75, "own_wavenumber_cm⁻¹": 374, "quartiles_cm⁻¹": [270, 270, 270]}]}], "own_wavenumber_of_F#1_along_its_stiffest_axis": {"by_method_cm⁻¹": {"r²SCAN": 821, "HSE06": 865, "PBEsol": 780, "RPBE": 779}, "methods'_range_as_%_of_their_mean": 10.7}, "bonds_by_method_Å": {"F#1–C#2": {"r²SCAN": 1.327, "HSE06": 1.315, "PBEsol": 1.34, "RPBE": 1.344}}, "host_crystal": {"primitive_cell_Å": ["0.0000 1.7799 -1.7799", "-1.7799 -1.7799 0.0000", "0.0000 1.7799 1.7799"], "supercell_matrices": {"96 sites": [[2, 4, 4], [0, 4, 1], [-2, 0, 3]]}}, "run_times": ["r²SCAN relaxation, force constants and local modes, in VASP, in the small cell (96 atoms): 1,191 s on 16 vCPUs (AMD EPYC).", "HSE06 relaxation and displacements, in VASP, in the small cell (96 atoms): 1,054 s on 32 vCPUs (AMD EPYC).", "PBEsol relaxation and displacements, in VASP, in the small cell (96 atoms): 477 s on 16 vCPUs (Intel Xeon).", "RPBE relaxation and displacements, in VASP, in the small cell (96 atoms): 494 s on 16 vCPUs (AMD EPYC).", "r²SCAN single point at another spin, in VASP, in the small cell, 2 runs (96 atoms): 135 to 147 s each on 16 vCPUs (Intel Xeon)."]}